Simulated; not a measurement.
{"material": "perovskite BaTiO₃ with 1 Ti vacancy and 2 O vacancies in 8 formula units, in the lowest arrangement found, stress-free", "wanted": "its energy against competing phases", "series": ["perovskite ATiO₃ with 1 Ti vacancy and 2 O vacancies in 8 formula units, in the lowest arrangement found, stress-free: A changes", "perovskite BaMO₃ with 1 M vacancy and 2 O vacancies in 8 formula units, in the lowest arrangement found, stress-free: M changes"], "method": "Plane-wave PAW DFT in VASP 6.6.1 (a patched build, r10), at 0 K and without spin, in a neutral periodic cell, Ba₈Ti₇O₂₂. It has a cutoff of 600 eV, mostly the GW potentials, a correction for Pulay stress, and 8 k-points, moved a quarter of a step off Γ. The learned potential PET-MAD relaxed all 21 distinct arrangements of the added and missing atoms. It then searched for distortions from 195 shaken starts, and PBEsol relaxed its lowest 5 minima and went on from the lowest. The arrangements had two searches, of which the second and longer favoured symmetric ones, and replaced the first only if PBEsol put it 3 meV per formula unit lower. Each functional relaxed the atoms and the lattice itself, and went on downhill wherever a vibration at Γ was unstable, alone or with a strain, whose stiffness was taken from the learned potential. So only distortions with this cell's period were tried. PBEsol then relaxed the cell again from forms in which some or all of its oppositely polarised chains of octahedra were made parallel. None ended in another form of this phase that was clearly lower. Each other phase has its own search and relaxations, in a cell and on a k-mesh of its own. HSE06's energies are for the r²SCAN+rVV10 structures, as PBEsol's on a fine k-mesh plus the hybrid's change from it on a coarse one.", "definitions": "A formula unit is that of the undoped host, BaTiO₃, with its share of any added or missing atoms. Energies have no zero-point or thermal part, and no surfaces. A cell's framework is the bonds of the cations on Ti's sites, up to 1.3 times each one's mean length. The cell counts as its phase while it keeps most of the ideal framework's bonds, gains few others, and keeps roughly its shape, so it may be tilted, distorted, or rebuilt around a dopant. Coordinations are Hoppe's effective ones. Other compounds of these elements, which weren't tried, may lie lower.", "known_errors": ["These energies have no check against measurements for such oxides.", "In four cases, finer k-meshes moved these energies by up to 1.5 meV per formula unit (6% of that difference), and HSE06's by up to 4 meV (1% of that one).", "A doped cell is one arrangement, and not an average over them. So the arrangement, and the cell's shape, can decide the sign of a change, and of a trend with the share.", "The learned potential slightly favours polar forms. Of the first 135 cells that were searched again from another seed, two ended lower, by 1 and 4 meV per formula unit. "], "a_formula_unit_could_split_into": {"perovskite BaTiO₃": 0.875, "rock-salt BaO": 0.125}, "its energy over the compounds into which it could split, in meV per formula unit": {"r²SCAN+rVV10": 282.5, "PBEsol": 237.8, "LDA": 273.9, "HSE06": 224.1, "methods_agree_on_the_sign": "yes"}, "each_phase_in_r²SCAN+rVV10": {"perovskite": {"space_group": "Cm", "a_b_c_A": [3.985, 3.985, 4.061], "volume_per_formula_unit_A3": 64.5, "mean_bond_A_and_coordination": {"Ba": [2.825, 10.8], "Ti": [1.933, 4.9]}, "framework's_bonds": {"ideal": 40, "lost": 0, "new": 0}, "largest_shift_from_an_ideal_site_A": 0.29, "HSE06_gap_eV": 3.56}, "perovskite BaTiO₃": {"space_group": "R3m", "a_b_c_A": [4.005, 4.005, 4.007], "volume_per_formula_unit_A3": 64.27, "mean_bond_A_and_coordination": {"Ba": [2.829, 11.9], "Ti": [1.952, 5.1]}, "framework's_bonds": {"ideal": 24, "lost": 0, "new": 0}, "largest_shift_from_an_ideal_site_A": 0.19, "HSE06_gap_eV": 3.87}, "rock-salt BaO": {"space_group": "Fm-3m", "a_b_c_A": [5.521, 5.521, 5.521], "volume_per_formula_unit_A3": 42.08, "mean_bond_A_and_coordination": {"Ba": [2.761, 6.0]}, "framework's_bonds": {"ideal": 48, "lost": 0, "new": 0}, "largest_shift_from_an_ideal_site_A": 0.0, "HSE06_gap_eV": 3.31}}, "run_times": ["a search with the learned potential PET-MAD, 3 runs (16 to 37 atoms): 40 to 224 s each on 16 vCPUs (AMD EPYC, Intel Xeon).", "a search with the learned potential PET-MAD (37 atoms): 536 s on 32 vCPUs (AMD EPYC).", "PBEsol relaxation in VASP, 21 runs (37 atoms): 317 to 1,299 s each on 32 vCPUs (AMD EPYC, Intel Xeon).", "PBEsol forces on displaced atoms in VASP, 6 runs (37 atoms): 1,575 to 2,765 s each on 32 vCPUs (AMD EPYC, Intel Xeon).", "r²SCAN+rVV10 relaxation in VASP (37 atoms): 1,455 s on 32 vCPUs (Intel Xeon).", "PBEsol permittivity and Born charges by perturbation theory in VASP, 2 runs (37 atoms): 1,838 to 3,362 s each on 32 vCPUs (AMD EPYC).", "r²SCAN+rVV10 forces on displaced atoms in VASP, 4 runs (37 atoms): 965 to 2,317 s each on 32 vCPUs (AMD EPYC, Intel Xeon).", "r²SCAN+rVV10 relaxation under constant forces in VASP, 6 runs (37 atoms): 851 to 1,820 s each on 32 vCPUs (AMD EPYC, Intel Xeon).", "PBEsol relaxation under constant forces in VASP, 2 runs (37 atoms): 699 to 835 s each on 32 vCPUs (Intel Xeon).", "LDA relaxation in VASP (37 atoms): 437 s on 32 vCPUs (Intel Xeon).", "LDA forces on displaced atoms in VASP, 4 runs (37 atoms): 223 to 1,983 s each on 32 vCPUs (AMD EPYC, Intel Xeon).", "LDA permittivity and Born charges by perturbation theory in VASP (37 atoms): 2,391 s on 32 vCPUs (Intel Xeon).", "LDA relaxation under constant forces in VASP, 2 runs (37 atoms): 504 to 710 s each on 32 vCPUs (AMD EPYC).", "r²SCAN+rVV10 levels on a fine mesh in VASP (37 atoms): 666 s on 32 vCPUs (Intel Xeon).", "PBEsol levels on a fine mesh in VASP, 2 runs (37 atoms): 617 to 661 s each on 32 vCPUs (AMD EPYC).", "LDA levels on a fine mesh in VASP (37 atoms): 609 s on 32 vCPUs (AMD EPYC).", "HSE06 single point in VASP, 3 runs (16 to 37 atoms): 410 to 784 s each on 32 vCPUs (AMD EPYC).", "dielectric-dependent hybrid single point in VASP (37 atoms): 746 s on 32 vCPUs (AMD EPYC).", "PBEsol relaxation in VASP, 6 runs (16 to 20 atoms): 166 to 265 s each on 16 vCPUs (AMD EPYC, Intel Xeon).", "PBEsol forces on displaced atoms in VASP, 3 runs (16 to 20 atoms): 486 to 845 s each on 16 vCPUs (AMD EPYC).", "r²SCAN+rVV10 relaxation in VASP, 2 runs (16 to 20 atoms): 628 to 1,218 s each on 16 vCPUs (AMD EPYC).", "PBEsol permittivity and Born charges by perturbation theory in VASP, 2 runs (16 to 20 atoms): 1,070 to 1,120 s each on 16 vCPUs (AMD EPYC, Intel Xeon).", "r²SCAN+rVV10 forces on displaced atoms in VASP, 4 runs (16 to 20 atoms): 663 to 1,448 s each on 16 vCPUs (AMD EPYC).", "LDA relaxation in VASP, 2 runs (16 to 20 atoms): 174 to 287 s each on 16 vCPUs (AMD EPYC, Intel Xeon).", "LDA forces on displaced atoms in VASP, 2 runs (16 to 20 atoms): 439 to 547 s each on 16 vCPUs (AMD EPYC).", "PBEsol levels on a fine mesh in VASP, 2 runs (16 to 20 atoms): 188 to 291 s each on 16 vCPUs (AMD EPYC)."]}